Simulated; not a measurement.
{"material": "P3₁21 Se(10-10) on P4/nmm LaSF(001)", "family": "junctions of semiconductors and insulators", "design": {"substrate": "LaSF", "film": "Se", "fit": 1}, "method": "One abrupt interface between two stoichiometric slabs in vacuum, at 0 K, with the film strained to the substrate. Indices are on the axes of each space group's standard setting. Each crystal was relaxed beforehand in r²SCAN+rVV10 in VASP. The learned potential PET-MAD ranked its faces and endings, and with D3 chose the arrangement, and but for magnetic metals and some other magnets set the film's thinning and inner displacements and each slab's far face, which DFT holds as they are. r²SCAN+rVV10 in our DFT code (PAW, 480 eV, dipole correction) relaxed up to 6 Å on each side of the interface, and the same atoms of each slab alone, for up to three pairs of endings. The values are those of the pair with the highest work of separation less the cost of its two cuts, which is the potential's less what the bare slabs gain in DFT. Band edges are those of the unstrained bulk crystals in HSE06, plus any spin–orbit shift from r²SCAN in VASP, lined up by the atoms' potentials in each slab's middle, and followed to the interface along any field there.", "check_against_measurements": {"summary": "The valence offsets were compared with published measurements on 103 pairs, whatever face was measured, and the conduction offsets on 40, many of them derived from measured gaps. They were 0.91 and 0.93 eV off (root mean square). Half of the valence offsets were within 0.38 eV, but 19 missed by over 1 eV, and the worst by 3.9 eV. Sorted afterwards, those with a face that is said to be made neutral by a partly filled plane, or with a warning of a field, did no better than predicting no change, and those with a gap of over 6 eV were about 1.2 eV off. The work and the dipole are unchecked. About a fifth of the library was added after this comparison: most of its magnets, ordered alloys and semimetals, every crystal of over 24 atoms, and those with Pr, Nd or a noble gas.", "properties": {"valence offset": {"bar": "missed, with a mean error in a change of 0.92 eV, against a bar of 0.35 and 1.76 for predicting no change", "least_change_taken_as_resolved": "0.95 eV"}, "conduction offset": {"bar": "missed, with a mean error in a change of 0.70 eV, against a bar of 0.35 and 1.42 for predicting no change", "least_change_taken_as_resolved": "0.95 eV"}}}, "warnings": ["Nothing tests how far the two crystals would react in time, or whether this interface could be grown. Other faces, endings or oxygen contents can give very different values."], "substrate": {"formula": "LaSF", "space_group": "P4/nmm", "lattice_lengths_A": [4.039, 4.039, 6.932], "face": "(001)", "cells_in_the_ending": 1, "outer_planes_before_relaxing": "S, La at 0.8 Å, F₂ at 2.4 Å", "on_the_relaxed_bare_face": "each element's outermost atom lies at a depth of 0.0 Å for S, 0.9 Å for La and 2.5 Å for F", "hse06_gap_eV": 2.35, "r2scan_rvv10_gap_without_spin_orbit_coupling_eV": 1.82, "spin_orbit_coupling_included": true, "bare_ionisation_energy_eV": 7.01, "bare_electron_affinity_eV": 4.66}, "film": {"formula": "Se", "space_group": "P3_121", "lattice_lengths_A": [4.312, 4.312, 5.031], "face": "(10-10)", "cells_in_the_ending": 1, "outer_planes_before_relaxing": "Se, Se at 0.9 Å, Se at 1.7 Å", "note": "The lattice lengths are the unstrained crystal's, and the bare levels the strained film's.", "hse06_gap_eV": 1.57, "r2scan_rvv10_gap_without_spin_orbit_coupling_eV": 1.09, "spin_orbit_coupling_included": true, "bare_ionisation_energy_eV": 5.15, "bare_electron_affinity_eV": 3.57}, "fit": "6 cells of Se(10-10) on 8 of LaSF(001), with [1-21-6] along [1-10], in 130.5 Å² and 252 atoms; the film is strained by +4.7% and −4.2% in the plane and +0.6% along its normal", "values": {"valence_offset_eV": 1.64, "conduction_offset_eV": 0.86, "work_of_separation_J_per_m2": 0.26, "shortest_distance_across_A": 3.19, "interface_dipole_eV": -0.22, "alignment": "staggered (type II), with the lower conduction edge in LaSF and the higher valence edge in Se"}, "standard_errors": {}, "definitions": {"valence_offset_eV": "The film's valence edge less the substrate's.", "conduction_offset_eV": "The film's conduction edge less the substrate's.", "work_of_separation_J_per_m2": "The energy to part the interface into two relaxed slabs, with the film still strained.", "shortest_distance_across_A": "The shortest distance between an atom of the substrate and one of the film.", "interface_dipole_eV": "How far joining raises the film's levels against the substrate's, from where a common vacuum level puts them."}, "search": ["the learned potential PET-MAD, with D3's dispersion, relaxed 32 placings, and has a work of separation of 0.28 J/m² for this one", "LaSF ends, before relaxing and in one cell of its face, in S, La at 0.8 Å, F₂ at 2.4 Å", "Se ends, before relaxing and in one cell of its face, in Se, Se at 0.9 Å, Se at 1.7 Å", "Se is chiral, and the search may have laid it in either hand"], "other_endings": [], "bonding": "shortest distance across 3.19 Å (Se–S, the film's atom first); contacts within 1.17 times their covalent radii and 0.7 Å of both atoms' shortest: Se–La 1.5 per nm² at 3.65–3.77 Å", "structure": {"cell_A": [[-8.077, 8.077, 0.0], [-4.039, -12.116, 0.0], [0.0, 0.0, 56.0]], "symbols": "S La F F La S S La F F La S S La F F La S S La F F La S S La F F La S S La F F La S S La F F La S S La F F La S S La F F La S S La F F La S S La F F La S S La F F La S S La F F La S S La F F La S S La F F La S S La F F La S S La F F La S S La F F La S S La F F La S S La F F La S S La F F La S S La F F La S S La F F La S S La F F La S Se Se Se Se Se Se Se Se Se Se Se Se Se Se Se Se Se Se Se Se Se Se Se Se Se Se Se Se Se Se Se Se Se Se Se Se Se Se Se Se Se Se Se Se Se Se Se Se Se Se Se Se Se Se Se Se Se Se Se Se Se Se Se Se Se Se Se Se Se Se Se Se Se Se Se Se Se Se Se Se Se Se Se Se Se Se Se Se Se Se Se Se Se Se Se Se Se Se Se Se Se Se Se Se Se Se Se Se", "substrate_atoms": 144, "positions_from_the_learned_potential_A": [[-6.06, -4.04, 6.83], [-8.07, -2.02, 7.73], [-8.07, -4.04, 9.34], [-6.06, -2.02, 9.34], [-6.06, -4.04, 10.95], [-8.08, -2.02, 11.77], [-6.06, -4.04, 13.88], [-8.08, -2.02, 14.7], [-8.08, -4.04, 16.29], [-6.06, -2.02, 16.29], [-6.06, -4.04, 17.88], [-8.08, -2.02, 18.7], [-6.06, -4.04, 20.81], [-8.08, -2.02, 21.63], [-8.08, -4.05, 23.26], [-6.06, -2.03, 23.22], [-6.06, -4.05, 24.87], [-8.05, -1.97, 25.7], [-6.06, 0.0, 6.83], [-8.07, 2.01, 7.73], [-8.07, -0.0, 9.34], [-6.06, 2.02, 9.34], [-6.06, -0.0, 10.95], [-8.08, 2.02, 11.77], [-6.06, 0.0, 13.88], [-8.08, 2.02, 14.7], [-8.08, 0.0, 16.29], [-6.06, 2.02, 16.29], [-6.06, 0.0, 17.88], [-8.08, 2.02, 18.7], [-6.06, 0.0, 20.81], [-8.08, 2.02, 21.63], [-8.09, 0.02, 23.23], [-6.06, 2.02, 23.23], [-6.06, 0.0, 24.8], [-8.09, 2.04, 25.69], [-6.06, 4.04, 6.83], [-8.07, 6.05, 7.73], [-8.07, 4.03, 9.34], [-6.06, 6.05, 9.34], [-6.06, 4.04, 10.95], [-8.08, 6.06, 11.77], [-6.06, 4.04, 13.88], [-8.08, 6.06, 14.7], [-8.08, 4.04, 16.29], [-6.06, 6.06, 16.29], [-6.06, 4.04, 17.88], [-8.08, 6.06, 18.7], [-6.06, 4.04, 20.81], [-8.07, 6.05, 21.63], [-8.07, 4.03, 23.22], [-10.08, -6.06, 23.24], [-6.05, 4.03, 24.87], [-8.07, 6.02, 25.66], [-10.09, 0.0, 6.83], [-4.03, -6.06, 7.73], [-4.03, -8.08, 9.34], [-10.09, 2.02, 9.34], [-10.09, -0.0, 10.95], [-4.04, -6.06, 11.77], [-10.1, -0.0, 13.88], [-4.04, -6.06, 14.7], [-4.04, -8.08, 16.29], [-2.02, -6.06, 16.29], [-10.1, -0.0, 17.88], [-4.04, -6.06, 18.7], [-10.1, -0.0, 20.81], [-4.05, -6.06, 21.64], [-4.04, -8.07, 23.27], [-2.04, -6.07, 23.25], [-10.1, 0.01, 24.89], [-4.08, -6.03, 25.77], [-2.02, -4.04, 6.83], [-4.03, -2.02, 7.73], [-4.03, -4.04, 9.34], [-2.02, -2.02, 9.34], [-2.02, -4.04, 10.95], [-4.04, -2.02, 11.77], [-2.02, -4.04, 13.88], [-4.04, -2.02, 14.7], [-4.04, -4.04, 16.29], [-2.02, -2.02, 16.29], [-2.02, -4.04, 17.88], [-4.04, -2.02, 18.7], [-2.02, -4.04, 20.81], [-4.04, -2.03, 21.63], [-4.05, -4.07, 23.23], [-1.99, -2.03, 23.21], [-2.02, -4.05, 24.85], [-4.01, -2.01, 25.59], [-2.02, 0.0, 6.83], [-4.03, 2.01, 7.73], [-4.03, -0.0, 9.34], [-2.02, 2.02, 9.34], [-2.02, -0.0, 10.95], [-4.04, 2.02, 11.77], [-2.02, 0.0, 13.88], [-4.04, 2.02, 14.7], [-4.04, 0.0, 16.29], [-2.02, 2.02, 16.29], [-2.02, 0.0, 17.88], [-4.04, 2.02, 18.7], [-2.02, 0.0, 20.81], [-4.03, 2.03, 21.63], [-4.03, 0.01, 23.2], [-6.04, -10.09, 23.24], [-2.01, 0.0, 24.79], [-4.04, 1.97, 25.69], [-6.06, -8.08, 6.83], [-8.07, -6.06, 7.73], [-8.07, -8.08, 9.34], [-6.06, -6.06, 9.34], [-6.06, -8.08, 10.95], [-8.08, -6.06, 11.77], [-6.06, -8.08, 13.88], [-8.08, -6.06, 14.7], [-4.04, 4.04, 16.29], [-6.06, -6.06, 16.29], [-6.06, -8.08, 17.88], [-8.08, -6.06, 18.7], [-6.06, -8.08, 20.81], [-8.07, -6.06, 21.64], [-8.07, -8.08, 23.26], [-6.07, -6.06, 23.26], [-6.05, -8.08, 24.92], [-8.09, -6.08, 25.77], [-10.09, -4.04, 6.83], [-4.03, -10.1, 7.73], [-12.11, -4.04, 9.34], [-10.09, -2.02, 9.34], [-10.09, -4.04, 10.95], [-4.04, -10.1, 11.77], [-10.1, -4.04, 13.88], [-4.04, -10.1, 14.7], [0.0, 0.0, 16.29], [-10.1, -2.02, 16.29], [-10.1, -4.04, 17.88], [-4.04, -10.1, 18.7], [-10.1, -4.04, 20.81], [-4.03, -10.09, 21.64], [-12.09, -4.04, 23.24], [-10.09, -2.02, 23.25], [-10.08, -4.03, 24.86], [-4.03, -10.13, 25.74], [-4.02, -1.04, 49.17], [-3.35, 1.09, 48.45], [-5.24, 2.18, 47.49], [-1.74, -0.15, 45.3], [-5.08, 0.62, 44.45], [-7.05, -9.08, 43.63], [-3.7, -0.81, 41.59], [-3.06, 1.29, 40.7], [-5.03, 2.36, 39.88], [-1.68, -0.14, 37.83], [-5.08, 0.62, 36.94], [-7.05, -9.08, 36.12], [-3.7, -0.81, 34.07], [-2.99, 1.32, 33.25], [-4.91, 2.42, 32.38], [-1.33, 0.16, 30.37], [-4.64, 0.84, 29.51], [-6.5, -8.88, 28.46], [-6.04, -7.1, 49.17], [-5.36, -4.96, 48.45], [-7.26, -3.88, 47.49], [-3.76, -6.21, 45.3], [-7.1, -5.44, 44.45], [-5.03, -3.03, 43.63], [-5.72, -6.87, 41.59], [-5.08, -4.76, 40.7], [-7.05, -3.7, 39.88], [-3.7, -6.2, 37.83], [-7.1, -5.44, 36.94], [-5.03, -3.03, 36.12], [-5.72, -6.87, 34.07], [-4.99, -4.76, 33.21], [-6.91, -3.65, 32.38], [-3.39, -6.03, 29.92], [-6.7, -5.21, 29.28], [-4.63, -2.63, 28.63], [-8.06, -2.39, 49.17], [-7.38, -0.25, 48.45], [-9.28, 0.83, 47.49], [-5.78, -1.5, 45.3], [-9.12, -0.73, 44.45], [-7.05, 1.69, 43.63], [-7.74, -2.16, 41.59], [-7.1, -0.05, 40.7], [-9.07, 1.01, 39.88], [-5.72, -1.49, 37.83], [-9.12, -0.73, 36.94], [-7.05, 1.69, 36.12], [-7.74, -2.16, 34.07], [-7.04, -0.03, 33.23], [-8.96, 1.06, 32.38], [-5.43, -1.25, 30.41], [-8.65, -0.54, 29.37], [-6.49, 1.96, 28.57], [-2.0, -5.76, 49.17], [-1.33, -3.62, 48.45], [-3.22, -2.54, 47.49], [-7.79, 3.21, 45.3], [-3.06, -4.09, 44.45], [-0.99, -1.68, 43.63], [-9.76, 2.55, 41.59], [-9.12, 4.66, 40.7], [-3.01, -2.35, 39.88], [-7.74, 3.22, 37.83], [-3.06, -4.09, 36.94], [-0.99, -1.68, 36.12], [-9.76, 2.55, 34.07], [-9.02, 4.67, 33.22], [-2.86, -2.3, 32.38], [-7.49, 3.42, 30.18], [-2.69, -3.85, 29.19], [-0.55, -1.29, 28.61], [-6.04, 3.67, 49.17], [-9.4, -6.31, 48.45], [-7.26, 6.89, 47.49], [-7.79, -7.56, 45.3], [-7.1, 5.33, 44.45], [-9.07, -4.37, 43.63], [-5.72, 3.9, 41.59], [-9.12, -6.11, 40.7], [-11.09, -5.05, 39.88], [-7.74, -7.54, 37.83], [-7.1, 5.33, 36.94], [-9.07, -4.37, 36.12], [-5.72, 3.9, 34.07], [-9.03, -6.1, 33.21], [-10.95, -4.99, 32.38], [-7.37, -7.34, 30.06], [-6.75, 5.54, 29.36], [-8.69, -4.17, 28.52], [-4.02, -11.81, 49.17], [-3.35, -9.68, 48.45], [-5.24, -8.59, 47.49], [-9.81, -2.84, 45.3], [-5.08, -10.15, 44.45], [-3.01, -7.74, 43.63], [-11.78, -3.51, 41.59], [-11.14, -1.4, 40.7], [-5.03, -8.41, 39.88], [-9.76, -2.83, 37.83], [-5.08, -10.15, 36.94], [-3.01, -7.74, 36.12], [-11.78, -3.51, 34.07], [-11.06, -1.38, 33.22], [-4.91, -8.35, 32.37], [-9.41, -2.64, 30.19], [-4.59, -9.9, 29.46], [-10.55, 0.48, 28.37]], "relaxed_positions_A": [[-6.06, -4.04, 6.83], [-8.07, -2.02, 7.73], [-8.07, -4.04, 9.34], [-6.06, -2.02, 9.34], [-6.06, -4.04, 10.95], [-8.08, -2.02, 11.77], [-6.06, -4.04, 13.88], [-8.08, -2.02, 14.7], [-8.08, -4.04, 16.29], [-6.06, -2.02, 16.29], [-6.06, -4.04, 17.88], [-8.08, -2.02, 18.7], [-6.06, -4.04, 20.81], [-8.08, -2.02, 21.63], [-8.08, -4.05, 23.23], [-6.07, -2.03, 23.2], [-6.06, -4.04, 24.81], [-8.06, -1.99, 25.68], [-6.06, 0.0, 6.83], [-8.07, 2.01, 7.73], [-8.07, -0.0, 9.34], [-6.06, 2.02, 9.34], [-6.06, -0.0, 10.95], [-8.08, 2.02, 11.77], [-6.06, 0.0, 13.88], [-8.08, 2.02, 14.7], [-8.08, 0.0, 16.29], [-6.06, 2.02, 16.29], [-6.06, 0.0, 17.88], [-8.08, 2.02, 18.7], [-6.06, 0.0, 20.81], [-8.08, 2.02, 21.63], [-8.09, 0.01, 23.21], [-6.06, 2.02, 23.21], [-6.07, -0.0, 24.76], [-8.09, 2.03, 25.66], [-6.06, 4.04, 6.83], [-8.07, 6.05, 7.73], [-8.07, 4.03, 9.34], [-6.06, 6.05, 9.34], [-6.06, 4.04, 10.95], [-8.08, 6.06, 11.77], [-6.06, 4.04, 13.88], [-8.08, 6.06, 14.7], [-8.08, 4.04, 16.29], [-6.06, 6.06, 16.29], [-6.06, 4.04, 17.88], [-8.08, 6.06, 18.7], [-6.06, 4.04, 20.81], [-8.07, 6.06, 21.63], [-8.07, 4.03, 23.2], [-10.08, -6.06, 23.22], [-6.05, 4.03, 24.81], [-8.07, 6.03, 25.64], [-10.09, 0.0, 6.83], [-4.03, -6.06, 7.73], [-4.03, -8.08, 9.34], [-10.09, 2.02, 9.34], [-10.09, -0.0, 10.95], [-4.04, -6.06, 11.77], [-10.1, 0.0, 13.88], [-4.04, -6.06, 14.7], [-4.04, -8.08, 16.29], [-2.02, -6.06, 16.29], [-10.1, 0.0, 17.88], [-4.04, -6.06, 18.7], [-10.1, 0.0, 20.81], [-4.05, -6.06, 21.64], [-4.05, -8.07, 23.25], [-2.04, -6.06, 23.23], [-10.11, 0.01, 24.85], [-4.07, -6.03, 25.74], [-2.02, -4.04, 6.83], [-4.03, -2.02, 7.73], [-4.03, -4.04, 9.34], [-2.02, -2.02, 9.34], [-2.02, -4.04, 10.95], [-4.04, -2.02, 11.77], [-2.02, -4.04, 13.88], [-4.04, -2.02, 14.7], [-4.04, -4.04, 16.29], [-2.02, -2.02, 16.29], [-2.02, -4.04, 17.88], [-4.04, -2.02, 18.7], [-2.02, -4.04, 20.81], [-4.04, -2.02, 21.63], [-4.05, -4.06, 23.21], [-2.0, -2.02, 23.19], [-2.02, -4.05, 24.79], [-4.02, -2.01, 25.58], [-2.02, 0.0, 6.83], [-4.03, 2.01, 7.73], [-4.03, -0.0, 9.34], [-2.02, 2.02, 9.34], [-2.02, -0.0, 10.95], [-4.04, 2.02, 11.77], [-2.02, 0.0, 13.88], [-4.04, 2.02, 14.7], [-4.04, 0.0, 16.29], [-2.02, 2.02, 16.29], [-2.02, 0.0, 17.88], [-4.04, 2.02, 18.7], [-2.02, 0.0, 20.81], [-4.03, 2.03, 21.63], [-4.04, 0.01, 23.19], [-6.05, -10.09, 23.23], [-2.01, 0.01, 24.77], [-4.05, 1.98, 25.68], [-6.06, -8.08, 6.83], [-8.07, -6.06, 7.73], [-8.07, -8.08, 9.34], [-6.06, -6.06, 9.34], [-6.06, -8.08, 10.95], [-8.08, -6.06, 11.77], [-6.06, -8.08, 13.88], [-8.08, -6.06, 14.7], [-4.04, 4.04, 16.29], [-6.06, -6.06, 16.29], [-6.06, -8.08, 17.88], [-8.08, -6.06, 18.7], [-6.06, -8.08, 20.81], [-8.08, -6.06, 21.64], [-8.07, -8.07, 23.24], [-6.07, -6.06, 23.24], [-6.06, -8.08, 24.88], [-8.1, -6.06, 25.74], [-10.09, -4.04, 6.83], [-4.03, -10.1, 7.73], [-12.11, -4.04, 9.34], [-10.09, -2.02, 9.34], [-10.09, -4.04, 10.95], [-4.04, -10.1, 11.77], [-10.1, -4.04, 13.88], [-4.04, -10.1, 14.7], [0.0, 0.0, 16.29], [-10.1, -2.02, 16.29], [-10.1, -4.04, 17.88], [-4.04, -10.1, 18.7], [-10.1, -4.04, 20.81], [-4.04, -10.09, 21.64], [-12.1, -4.03, 23.22], [-10.1, -2.02, 23.23], [-10.09, -4.03, 24.82], [-4.03, -10.12, 25.72], [-3.98, -0.99, 49.1], [-3.3, 1.15, 48.38], [-5.2, 2.23, 47.43], [-1.69, -0.1, 45.24], [-5.04, 0.68, 44.39], [-7.0, -9.03, 43.57], [-3.66, -0.76, 41.52], [-3.02, 1.35, 40.63], [-4.98, 2.41, 39.81], [-1.64, -0.08, 37.76], [-5.04, 0.68, 36.87], [-7.0, -9.03, 36.05], [-3.66, -0.76, 34.01], [-2.93, 1.38, 33.19], [-4.88, 2.46, 32.32], [-1.37, 0.11, 30.42], [-4.66, 0.8, 29.55], [-6.57, -8.91, 28.52], [-6.0, -7.05, 49.1], [-5.32, -4.91, 48.38], [-7.22, -3.83, 47.43], [-3.71, -6.15, 45.24], [-7.06, -5.38, 44.39], [-4.98, -2.97, 43.57], [-5.68, -6.82, 41.52], [-5.04, -4.71, 40.63], [-7.0, -3.64, 39.81], [-3.66, -6.14, 37.76], [-7.06, -5.38, 36.87], [-4.98, -2.97, 36.05], [-5.68, -6.82, 34.01], [-4.94, -4.7, 33.13], [-6.91, -3.62, 32.31], [-3.42, -6.11, 30.04], [-6.72, -5.24, 29.34], [-4.63, -2.7, 28.69], [-8.02, -2.33, 49.1], [-7.34, -0.2, 48.38], [-9.24, 0.89, 47.43], [-5.73, -1.44, 45.24], [-9.08, -0.67, 44.39], [-7.0, 1.74, 43.57], [-7.7, -2.1, 41.52], [-7.06, 0.0, 40.63], [-9.02, 1.07, 39.81], [-5.68, -1.43, 37.76], [-9.08, -0.67, 36.87], [-7.0, 1.74, 36.05], [-7.7, -2.1, 34.01], [-6.98, 0.03, 33.17], [-8.94, 1.1, 32.32], [-5.46, -1.3, 30.44], [-8.67, -0.56, 29.43], [-6.54, 1.92, 28.63], [-1.96, -5.7, 49.1], [-1.28, -3.56, 48.38], [-3.18, -2.48, 47.43], [-7.75, 3.27, 45.24], [-3.02, -4.03, 44.39], [-0.94, -1.62, 43.57], [-9.72, 2.61, 41.52], [-9.08, 4.72, 40.63], [-2.96, -2.3, 39.81], [-7.7, 3.28, 37.76], [-3.02, -4.03, 36.87], [-0.94, -1.62, 36.05], [-9.72, 2.61, 34.01], [-8.97, 4.74, 33.16], [-2.84, -2.26, 32.32], [-7.49, 3.39, 30.27], [-2.7, -3.91, 29.37], [-0.6, -1.36, 28.69], [-6.0, 3.72, 49.1], [-9.36, -6.25, 48.38], [-7.22, 6.94, 47.43], [-7.75, -7.5, 45.24], [-7.06, 5.39, 44.39], [-9.02, -4.32, 43.57], [-5.68, 3.95, 41.52], [-9.08, -6.05, 40.63], [-11.04, -4.99, 39.81], [-7.7, -7.49, 37.76], [-7.06, 5.39, 36.87], [-9.02, -4.32, 36.05], [-5.68, 3.95, 34.01], [-8.98, -6.04, 33.15], [-10.94, -4.96, 32.32], [-7.41, -7.38, 30.15], [-6.76, 5.52, 29.44], [-8.72, -4.18, 28.58], [-3.98, -11.76, 49.1], [-3.3, -9.62, 48.38], [-5.2, -8.54, 47.43], [-9.77, -2.79, 45.24], [-5.04, -10.09, 44.39], [-2.96, -7.68, 43.57], [-11.74, -3.45, 41.52], [-11.1, -1.34, 40.63], [-4.98, -8.35, 39.81], [-9.72, -2.78, 37.76], [-5.04, -10.09, 36.87], [-2.96, -7.68, 36.05], [-11.74, -3.45, 34.01], [-11.01, -1.32, 33.16], [-4.89, -8.32, 32.32], [-9.45, -2.67, 30.26], [-4.64, -9.94, 29.48], [-10.56, 0.48, 28.44]], "largest_force_eV_per_A": 0.017}, "run_times": ["structure search with the learned potential PET-MAD and D3 (252 atoms): 509 s on 16 vCPUs (AMD EPYC).", "r²SCAN+rVV10 potentials and edges of a bulk crystal in our DFT code, 2 runs (3 to 6 atoms): 9 to 14 s each on 16 vCPUs (Intel Xeon).", "HSE06 band edges of a bulk crystal in our DFT code, 2 runs (3 to 6 atoms): 12 to 19 s each on 16 vCPUs (AMD EPYC, Intel Xeon).", "r²SCAN+rVV10 relaxation of a slab in our DFT code, 3 runs (108 to 252 atoms): 133 to 3,434 s each on 16 vCPUs (Intel Xeon).", "r²SCAN+rVV10 single point of a slab in our DFT code, 3 runs (108 to 252 atoms): 58 to 370 s each on 16 vCPUs (Intel Xeon)."]}